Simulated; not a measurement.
{"property": "nucleation of a metal on a surface: a small cluster, flat against heaped", "metal": "W", "atoms": 6, "substrate": "α-cristobalite SiO₂(101) with 2.4 OSiMe₃ and 2.4 OH per nm²", "series": ["W clusters on α-cristobalite SiO₂(101) with 2.4 OSiMe₃ and 2.4 OH per nm², by the number of atoms", "Clusters of 6 atoms on α-cristobalite SiO₂(101) with 2.4 OSiMe₃ and 2.4 OH per nm², by the metal", "Clusters of 6 W atoms, by the substrate"], "slab": "The slab was cut from the bulk crystal, with two sheets of tetrahedra. Its lowest layers are held at the bulk's places, and their cut bonds are capped with H. Its top was annealed with the learned potential PET-MAD-S 1.6, and r²SCAN+rVV10 then chose among several forms. SiMe₃ took the place of H in half of the silanols. Its cell has 160 atoms. The groups are crowded, and this is one of several ways to place them.", "method": "Plane-wave PAW DFT, with a dipole correction, a 2×2 k-mesh and 0.03 eV of Gaussian smearing, from which the energies are extrapolated to none. r²SCAN+rVV10 (cutoff 570 eV) chose the structures. PBEsol (510 eV) and rev-vdW-DF2 (510 eV) relaxed those again wherever they give a value, with no wider search. All are on r²SCAN+rVV10's lattice. HSE06+D3(BJ) (510 eV) gives single points on r²SCAN+rVV10's structures. In the DFT code each final energy had a search for lower electronic states with collinear spins, which doesn't try every magnetic order. There is no spin–orbit, zero-point or thermal term, and no vibrations were calculated. The free atom is in each method's lowest state, which needn't be the real atom's.", "search": "The learned potentials PET-MAD-S v1.6.0 and PET-OMat-S v1.0.0 (with D3) and a third one relaxed 610 random, grown and altered starts, some of them as deep as the lone adatom, and any that split or came within 4.3 Å of its periodic image was dropped. r²SCAN+rVV10 at 450 eV on a 1×1 k-mesh shifted off Γ began to relax 39 of their low structures, and went on with 14, of which 4 had the full settings. A potential also chose some of the relaxations' steps, but every structure here ends on DFT's own forces (at most 0.06 eV/Å, or 0.08 in the other relaxed methods).", "definitions": "A cluster is heaped if an atom sits on top of others, or stands over 1.2 Å above one and clearly further from the slab, so an upright one counts. Any other is called flat, and can be tilted, puckered or even three-dimensional. Either may be a saddle. One under which a bond of the slab has parted counts apart, as reacted. Reactions, alloying and defects weren't searched for. But for their difference, the energies are of the lower of flat and heaped, and a positive binding is a gain.", "known_errors": "This method missed our own marks against measurements. In r²SCAN+rVV10, dimers' binding on metals had a median error of 47% (0.09 eV; always guessing the measured median gives 34%), too strong in 6 of 14, with the right sign in 10 of 11 changes over 0.1 eV. Lone atoms' binding, nearly all on metals, had a median error of 26% (0.53 eV; always guessing the measured median gives 15%), too strong in 21 of 26, with the right sign in 48 of 62 changes over 0.1 eV. Whether the flat cluster of six is the lower gave the observed wetting in 50 of 59 pairs, and wrongly said 'wets' in 9 and 'does not wet' in 0, while guessing that metals alone are wetted gets 50. No nitride, silica or passivated face was among these. A search of twice the effort from another seed, on 25 random pairs of this sort, ended over 0.1 eV lower for 8 of 129 structures and as much higher for 1 (by at most 1.2 eV, or 11% of that one's binding against free atoms). It found 6 forms that the first hadn't, and missed 3. With a denser mesh (and a metal one layer thicker) or a wider sheet, the binding per atom of 12 clusters of four against free atoms moved by at most 0.09 eV (2%). Heaped less flat moved by at most 0.11 eV (10% of its mean size), but for one case whose new search missed the lowest heap, by 2.0 eV.", "doubts": ["Some of these results are doubtful; see the notes after them."], "energies_eV": {"binding per atom, against lone adatoms": {"r²SCAN+rVV10": 4.12, "PBEsol": 5.2, "rev-vdW-DF2": 4.76, "HSE06+D3(BJ)": 3.8}, "binding of the last atom, against a lone adatom": {"r²SCAN+rVV10": 5.65, "PBEsol": 6.67, "rev-vdW-DF2": 6.16}, "energy per atom over the bulk metal": {"r²SCAN+rVV10": 3.7, "PBEsol": 3.59, "rev-vdW-DF2": 3.49}, "binding per atom, against free atoms": {"r²SCAN+rVV10": 4.65, "PBEsol": 5.55, "rev-vdW-DF2": 5.25, "HSE06+D3(BJ)": 4.47}, "binding against two clusters, of 4 and 2 atoms": {"r²SCAN+rVV10": 7.18, "PBEsol": 7.54, "rev-vdW-DF2": 6.84, "HSE06+D3(BJ)": 6.98}, "binding against two clusters, of 3 and 3 atoms": {"r²SCAN+rVV10": 7.87, "rev-vdW-DF2": 7.31}}, "agreement_on_the_sign": {"binding per atom, against lone adatoms": "all 4 methods agree"}, "forms_not_found": {"flat": "Of the flat structures that r²SCAN+rVV10 followed, 9 became heaped and 3 reacted with the surface."}, "reacted_over_the_lowest_intact_in_r²SCAN+rVV10_eV": -3.35, "structures_in_r²SCAN+rVV10": {"surface_cell_ang": [[12.86, 0.0], [-2.05, 12.69]], "heaped": {"shape": "three-dimensional", "raised_atoms": 3, "distances_between_neighbours_ang": [2.4, 2.4, 2.4, 2.41, 2.42, 2.44, 2.44, 2.45, 2.45, 2.8, 2.81, 2.83], "each_atom's_nearest_in_the_slab_ang": ["H 2.20, H 2.34, C 2.69", "H 2.30, H 2.36, H 2.46, C 2.72, O 3.06", "O 2.23", "O 2.26", "H 2.25, H 2.32, C 2.67", "H 3.69"], "heights_over_the_clean_slab's_highest_atom_but_H_ang": [0.01, -0.53, -1.08, -1.93, 0.07, 1.38], "largest_move_of_a_slab_atom_but_H_ang": 2.03, "bader_charge_e": 0.47, "atoms'_Hirshfeld_moments_muB": [0.3, 0.2, 0.1, 0.2, 0.4, 0.4], "moment_of_the_cell_muB": 2.0, "highest_filled_and_lowest_empty_level_on_the_mesh_from_the_vacuum_eV": [-2.6, -2.04], "binding_within_the_cluster_lifted_off_and_frozen_eV": 24.98, "binding_of_that_frozen_cluster_to_the_slab_eV": 2.92, "distance_to_its_periodic_image_ang": 10.0, "atoms_from_its_middle_ang": ["W -1.10 -1.35 0.35", "W 1.27 -1.23 -0.18", "W 1.18 1.10 -0.74", "W -0.82 0.05 -1.58", "W -0.96 1.44 0.42", "W 0.43 -0.01 1.73"], "nearest_slab_atoms_ang": ["H -1.44 -3.41 -0.37", "O 2.26 2.44 -2.16", "H -0.63 3.64 0.05", "O -2.17 1.08 -3.08", "H 3.33 -1.95 0.54", "H -2.41 3.24 0.22", "H -2.66 -2.99 0.95", "H 3.03 -2.40 -1.23", "H 1.49 -1.14 -2.63", "C -1.63 4.02 0.33", "C -2.37 -3.72 0.16", "C 3.77 -2.30 -0.42", "H -2.42 1.97 -2.80", "H 1.62 3.50 0.89", "O -1.13 -0.78 -4.39", "H 4.10 0.98 -0.06", "O 2.11 -1.82 -3.06", "H -3.98 -1.31 -0.81", "H 4.08 0.91 -1.83", "H -1.60 4.35 1.37", "H -3.29 -1.79 -2.33", "H 3.23 2.81 0.99", "C 2.65 3.62 0.55", "Si 2.89 3.82 -1.28", "Si -1.92 0.61 -4.63"]}, "reacted": {"shape": "three-dimensional", "distances_between_neighbours_ang": [2.37, 2.39, 2.41, 2.42, 2.45, 2.51, 2.53, 2.75, 2.88, 2.95, 3.03], "each_atom's_nearest_in_the_slab_ang": ["H 1.82, H 1.99, C 2.57", "H 1.96, O 2.04, O 2.28, C 2.33", "H 1.78, C 2.20", "H 1.84, O 2.03", "H 1.91, H 1.94, C 2.48", "H 1.69, H 1.83, C 2.03"], "heights_over_the_clean_slab's_highest_atom_but_H_ang": [-0.94, -1.89, -0.32, -2.28, -0.08, -1.35], "slab_bonds_parted": {"C–H": 3, "H–O": 2}, "largest_move_of_a_slab_atom_but_H_ang": 1.83, "bader_charge_e": 4.91, "atoms'_Hirshfeld_moments_muB": [0.1, 0.1, -0.5, -0.4, 0.0, 0.5], "moment_of_the_cell_muB": 0.0, "highest_filled_and_lowest_empty_level_on_the_mesh_from_the_vacuum_eV": [-3.36, -2.6], "distance_to_its_periodic_image_ang": 8.9, "atoms_from_its_middle_ang": ["W -0.89 -0.88 0.21", "W 1.33 0.68 -0.75", "W -0.50 1.46 0.82", "W 1.33 -1.80 -1.14", "W 1.38 -0.90 1.06", "W -2.65 1.44 -0.21"], "nearest_slab_atoms_ang": ["H -3.16 1.04 1.36", "H 0.57 2.42 -0.24", "H -0.25 -1.77 1.66", "H -2.00 0.03 -1.18", "H 2.14 -2.50 0.35", "C -1.84 3.17 0.47", "O 2.76 -2.82 -2.15", "O 0.36 0.93 -2.52", "H -1.78 -2.42 -0.94", "H -2.73 -2.07 0.63", "H -3.99 -0.27 -0.76", "O 3.28 1.51 -1.57", "C 2.71 1.20 1.06", "H -2.53 3.42 1.30", "O 0.68 -1.47 -3.57", "H -5.02 0.66 0.41", "C -2.68 -2.64 -0.31", "H 3.45 0.55 1.55", "O -3.92 3.12 -1.84", "C -5.01 0.09 -0.52", "Si 3.68 2.29 -0.09", "H 2.28 1.83 1.84", "H -3.70 3.96 -1.42", "H -5.37 0.72 -1.34", "H 4.47 -2.09 -0.57", "H -3.54 -2.38 -0.92", "O -0.35 -3.79 -3.12", "H 4.63 -0.72 0.52", "Si -0.99 4.59 -0.28", "Si -0.04 0.02 -3.76"]}}, "states_in_HSE06+D3(BJ)": {"heaped": {"moment_of_the_cell_muB": 2.0, "highest_filled_and_lowest_empty_level_on_the_mesh_from_the_vacuum_eV": [-2.69, -1.77]}, "clean slab": {"band_edges_from_the_vacuum_on_a_2x2_mesh_through_Gamma_eV": [-7.51, -0.78]}}, "lone_adatom": {"binding_against_the_free_atom_eV": {"r²SCAN+rVV10": 0.53, "PBEsol": 0.36, "rev-vdW-DF2": 0.48, "HSE06+D3(BJ)": 0.68}, "in_r²SCAN+rVV10": {"each_atom's_nearest_in_the_slab_ang": ["H 2.60, O 2.66, H 2.70"], "heights_over_the_clean_slab's_highest_atom_but_H_ang": [-1.54], "largest_move_of_a_slab_atom_but_H_ang": 0.7, "bader_charge_e": 0.16, "atoms'_Hirshfeld_moments_muB": [5.3], "moment_of_the_cell_muB": 6.0, "highest_filled_and_lowest_empty_level_on_the_mesh_from_the_vacuum_eV": [-3.39, -1.72]}}, "free_atom's_unpaired_electrons": {"r²SCAN+rVV10": 6.0, "PBEsol": 6.0, "rev-vdW-DF2": 6.0, "HSE06+D3(BJ)": 6.0}, "bulk_metal_cohesive_energy_eV": {"r²SCAN+rVV10": 8.35, "PBEsol": 9.14, "rev-vdW-DF2": 8.73}, "clean_slab_in_r²SCAN+rVV10": {"band_edges_from_the_vacuum_on_a_2x2_mesh_through_Gamma_eV": [-6.86, -0.93]}, "other_runs": "Those of the lone adatom, the clean slab and the other references are in this pair's record of two atoms, and each smaller cluster's in its own.", "notes_on_the_results": {"doubts": ["Under the lone adatom, a slab atom over 4.5 Å away moved by 0.5 Å, so its energy may include a change of the surface itself.", "The lone adatom lies 1.5 Å below the slab's highest atom but H, and so in the surface or a hollow of it.", "Under the heaped cluster of 5, a slab atom over 4.5 Å away moved by 0.9 Å, so its energy may include a change of the surface itself.", "An atom of the heaped cluster of 5 lies 2.0 Å below the slab's highest atom but H, and so in the surface or a hollow of it.", "Under the heaped cluster, a slab atom over 4.5 Å away moved by 1.6 Å, so its energy may include a change of the surface itself.", "An atom of the heaped cluster lies 1.9 Å below the slab's highest atom but H, and so in the surface or a hollow of it.", "In r²SCAN+rVV10 the lone adatom has sunk into the surface, while 3 of the 6 atoms of the cluster that the energies use lie over 1.5 Å higher. So its bindings against lone adatoms include the cost of bringing those up, and don't say how atoms bind when they meet on top of the surface.", "With 1, 2, 3, 4, 5 and 6 W a reacted structure lies lower in r²SCAN+rVV10, so the intact ones that the energies use are only metastable.", "The program questioned the state or energy of the heaped cluster in rev-vdW-DF2 (unconfirmed_state)."]}, "run_times": ["relaxations with a learned potential, and not DFT, 4 runs (166 atoms): 1 to 45 s each on one shared H100.", "search for a cluster's structures on the learned potential PET-MAD-S v1.6.0 (166 atoms): 2,742 s on 8 vCPUs (AMD EPYC).", "search for a cluster's structures on the learned potential PET-OMat-S v1.0.0 (166 atoms): 2,209 s on 8 vCPUs (AMD EPYC).", "r²SCAN+rVV10 points of a first look at a cluster (first steps chosen on PET-MAD-S v1.6.0, corrected to them), in the DFT code, 7 runs (166 atoms): 435 to 895 s each on 8 vCPUs (AMD EPYC, AMD EPYC 9755, Intel Xeon).", "r²SCAN+rVV10 points of a first look at a cluster (first steps chosen on PET-OMat-S v1.0.0, corrected to them), in the DFT code, 9 runs (166 atoms): 550 to 1,116 s each on 8 vCPUs (AMD EPYC, AMD EPYC 9755, Intel Xeon).", "r²SCAN+rVV10 points of a first look at a cluster, in the DFT code, 4 runs (166 atoms): 535 to 1,559 s each on 8 vCPUs (AMD EPYC, Intel Xeon).", "r²SCAN+rVV10 points of a first look at a cluster (first steps chosen on PET-MAD-S v1.6.0, corrected to them), in the DFT code, 9 runs (166 atoms): 31 to 48 s each on one H100.", "r²SCAN+rVV10 points that relax a cluster (first steps chosen on PET-MAD-S v1.6.0, corrected to them), in the DFT code, 3 runs (166 atoms): 42 to 97 s each on one H100.", "r²SCAN+rVV10 points that relax a cluster, in the DFT code, 2 runs (166 atoms): 232 to 911 s each on 8 vCPUs (AMD EPYC 9755).", "r²SCAN+rVV10 points that relax a cluster (first steps chosen on PET-MAD-S v1.6.0, corrected to them), in the DFT code, 4 runs (166 atoms): 443 to 822 s each on 8 vCPUs (AMD EPYC, Intel Xeon).", "r²SCAN+rVV10 points that relax a cluster, with the search for lower states (first steps chosen on PET-MAD-S v1.6.0, corrected to them), in the DFT code, 2 runs (166 atoms): 46 to 69 s each on one H100.", "r²SCAN+rVV10 points that relax a cluster, with the search for lower states (first steps chosen on PET-MAD-S v1.6.0, corrected to them), in the DFT code, 2 runs (166 atoms): 2,151 to 2,506 s each on 16 vCPUs (Intel Xeon).", "search for a cluster's structures at the lone adatom's depth, on the learned potential PET-MAD-S v1.6.0, 3 runs (166 atoms): 481 to 1,527 s each on 16 vCPUs (AMD EPYC).", "search for a cluster's structures at the lone adatom's depth, on the learned potential PET-OMat-S v1.0.0, 3 runs (166 atoms): 442 to 750 s each on 16 vCPUs (AMD EPYC).", "r²SCAN+rVV10 points that relax a cluster (first steps chosen on PET-OMat-S v1.0.0, corrected to them), in the DFT code (166 atoms): 5,214 s on 8 vCPUs (Intel Xeon).", "r²SCAN+rVV10 points of a first look at a cluster (first steps chosen on PET-OMat-S v1.0.0, corrected to them), in the DFT code, 9 runs (166 atoms): 29 to 46 s each on one H100.", "r²SCAN+rVV10 points that relax a cluster (first steps chosen on PET-OMat-S v1.0.0, corrected to them), in the DFT code, 3 runs (166 atoms): 72 to 206 s each on one H100.", "PBEsol points that relax a cluster, with the search for lower states (first steps chosen on PET-MAD-S v1.6.0, corrected to them), in the DFT code (166 atoms): 74 s on one H100.", "rev-vdW-DF2 points that relax a cluster, with the search for lower states (first steps chosen on PET-MAD-S v1.6.0, corrected to them), in the DFT code (166 atoms): 67 s on one H100.", "HSE06+D3(BJ) single point of a cluster on its slab, with the search for lower states, in the DFT code (166 atoms): 172 s on one H100.", "r²SCAN+rVV10 single points of a cluster lifted off its slab, with the search for lower states, in the DFT code (6 atoms): 18 s on one H100."]}